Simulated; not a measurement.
{"film": "amorphous Ga–Zn oxide (Ga:Zn = 5:1)", "defect": "one added O", "series": "Added O atoms in amorphous Ga–Zn oxide (Ga:Zn = 5:1), from site to site", "method": "Plane-wave PAW DFT in our DFT code, at the one k-point (¼, ¼, ¼) and at the film's own fixed lattice. r²SCAN found the structures, with the middle of a smooth cutoff at 330 eV in the searches and then at 540 eV. HSE06, DD-PBE0 and HISS are single points at those structures, at 510 eV. DD-PBE0 has 1/ε∞ = 0.309 of exact exchange, by the film's calculated ε∞, and HISS is a double range-separated hybrid. An even number of electrons was relaxed without spin, and then tested for a lower magnetic state in r²SCAN, but in the hybrids only at a peroxide's saddles with a narrow gap. \"HSE06, relaxed\" is no single point, but has each structure converged again in HSE06. At each charge DFT relaxed starting structures about the site. Where a first round of those gave a form of the wanted sort, with an even number of electrons, a learned potential proposed more. The lowest form of that sort was taken, which needn't be the lowest in the cell. Where hops were searched, it then settled, step by step, into any lower minimum that it reaches with its charge kept, either over less than 0.2 eV or, if that minimum is no hop away, by a way no higher than its lowest hop. The film wasn't annealed about it. At −2 the added O is an oxide ion like the rest, and is taken to be the one that is left over when all O are matched to the perfect film's sites by the least movement. At 0 two O are bonded, as a peroxide. The first starts lay within about 3.5 Å of the chosen O, and were followed wherever they relaxed to. The charge −1, which has one hole within 4.2 Å of the added O, was searched from their forms. A single hole counts as trapped if two atoms have at least 0.45 of its spin in r²SCAN, by Hirshfeld's moments. r²SCAN tends to spread a hole, and to distort the film too little about it. It may find none where a hybrid would, and the hybrids' single points may bind one too weakly. That, or a missed form, would make the correlation energy U too low. So a hole was also relaxed in HSE06 directly, with the metals pushed back from one O near the defect, and the spin set there. It began from r²SCAN's lowest minimum, or from the form with no hole, and r²SCAN's starts may include its result. In \"HSE06, relaxed\", levels and comparisons between sites take the lower of the two forms, unless that hole went over 4.2 Å away. Where it's over 0.1 eV the lower, those comparisons leave out the other methods' values that involve this charge, as a film's means always do. They leave out those values in every method where HSE06's hole didn't stay at the defect, and r²SCAN's lies over 0.2 eV above one that spread or went elsewhere. A hop moves the defect by over 1.5 Å, or changes which anions are bonded to each other. It keeps its charge all the way, and in r²SCAN has a barrier back of at least 0.15 eV. Ways on which the charge leaves for a band weren't aimed at, and don't count. An oxide ion often moves by pushing on the next, so any O within 3 Å of it may make that move. But where the spare's own place moves no more than 1.5 Å, it's called a rearrangement, and isn't ranked among the ion's hops. A peroxide's paths were searched without spin, so a lower one on which its two holes part would be missed. A hop's barrier is r²SCAN's highest saddle over the start, with no zero-point energy or correction for images. Where it has several, those within 0.1 eV of that one were tested too, and some lower ones, as where its prefactor is large. So was every saddle at which a peroxide's bond is over 1.6 Å long, or shared with a third O, as the hybrids raise those. Its rate adds the waiting time over any of them that lengthens the wait by a quarter or more in some method. An untested one may still be the slowest. A rate is along that one way, and counts no time in any minimum but the start. A hop's end may fall further. A single hop may be undone, so these aren't the activation energies of diffusion. Climbing-image nudged elastic bands (NEBs) ran towards the likeliest neighbouring minima. A saddle was sought at each hump, and any that converged was relaxed down both sides, until saddles, or NEBs with no hump, joined the two ends, or a few rounds had run. The lowest hops found are given, with each sort of end in turn. Rates are from harmonic transition-state theory with quantum modes and no thermal expansion, times Skodje and Truhlar's tunnelling factor for a parabolic barrier. A prefactor is one saddle's rate divided by exp(−barrier/kT), so it includes the zero-point energy, which the barrier leaves out. Every method's rate has r²SCAN's prefactor, in which any other mode within 15 cm⁻¹ of zero counts as 15. The modes are the whole cell's, at the lower cutoff. Structures and charges are r²SCAN's. A way that was still unjoined after a few rounds of NEBs was dropped, unless those put it under every joined hop, in which case more were run. In, Ga and Zn count as bonded to O, F or N within 2.65, 2.35 and 2.5 Å, and to Cl within 0.35 more. Two anions are bonded within 2.1 Å, or 2.3 with Cl. A metal's count of O leaves out an added O₂. Its bond to O is broken or made if it passes that length by 0.15 Å on both sides.", "film's_making": "The film is modelled by 8 cubic, periodic and stoichiometric cells of 174 atoms, with no surface and no hydrogen of their own. A learned potential cooled each from a melt, at 10 K/ps from 1,900 to 700 K, at no pressure. r²SCAN relaxed the cells to zero pressure, though a cube keeps a shear stress of about 1 GPa, and aged them: it put a vacancy (neutral, and +2) or a proton at each O, or a hydride beside each metal atom, relaxed, undid that and relaxed again, and kept any form that was over 0.04 eV lower with no O–O or metal–metal bond. A wider search can still find lower ones. A sputtered or ALD film isn't made so, and its structure may differ.", "known_errors": "At 14 sites of seven such defects in two compositions, r²SCAN's search was repeated with about twice the starts and paths. Two, of F and Cl in an O's place, found lower starts and hadn't ended. Of the others' 14 lowest barriers, eight stayed within 0.05 eV, and six fell, by 3 to 23%, so a lower hop is often missed. Converged again in cells four times as large, in r²SCAN at the lower cutoff, 13 barriers moved by 0.06 eV (root mean square; 4% of their mean), and one of them by about 20%. Another, which moves 26 atoms, didn't converge there. At the same structures, 94 r²SCAN barriers, none of them O₂'s, differed in VASP by 0.05 eV (root mean square; 4% of their mean), and the oxide ion's by 9%. Against the RPA at the same structures, 131 barriers of F, Cl, N₂ and the oxide ion differed by 8% in r²SCAN, 4% in HSE06, 5% in DD-PBE0 and 14% in HISS (root mean squares, over their mean of 1.3 eV). But 31 of a peroxide were on average 5% under the RPA's in r²SCAN, and 28% over it in HSE06, 33% in DD-PBE0 and 55% in HISS. These defects' prefactors weren't tested, and nor was the harmonic approximation.", "lab_check": "We know of no measured barrier or rate that is surely this defect's, so these values are unchecked.", "cell": {"atoms": "Ga60 Zn12 O102", "side_Å": 12.8, "film's_density_g/cm³": 5.2}, "site": "cell 8, site 161, an O that was chosen at random, apart from its cell's others", "charges": [{"charge": "−2", "start": {"it_is": "an oxide ion", "its_anions": [{"atom": "O", "its_metals_(and_how_many_O_each_has)": "Ga at 1.83 Å (5 O), Ga at 1.88 Å (5 O), Zn at 1.93 Å (4 O)", "Bader_charge_e": -1.31}]}, "other_charges'_lowest_forms,_with_electrons_at_the_conduction_edge": {"0": {"away_Å": 4.9, "over_this_start,_with_that_move_but_no_barrier_eV": {"r²SCAN": 3.47, "HSE06": 3.8, "DD-PBE0": 4.82, "HISS": 4.43, "HSE06, relaxed": 3.84}}, "−1": {"away_Å": 0.1, "over_this_start,_with_that_move_but_no_barrier_eV": {"r²SCAN": 1.87, "HSE06": 2.27, "DD-PBE0": 2.82, "HISS": 2.73, "HSE06, relaxed": 2.28}}}, "search": "22 relaxations at neighbouring places, 24 NEBs and 22 saddles, some of which may be the same", "hops": [{"hop": "the spare oxide ion moves on", "found_by": "the search from cell 8, site 132, which reached this same start", "the_spare's_place_moves,_whichever_O_takes_it,_by_Å": 7.9, "saddles_on_the_way": 6, "film's_change": {"furthest_move": "O by 1.67 Å", "move_over_0.5_Å": "12 O, 6 Ga and 2 Zn", "bonds_broken": "10 Ga–O and 1 Zn–O", "bonds_made": "7 Ga–O and 3 Zn–O"}, "saddle": {"its_unstable_mode_moves_most": "Ga", "moving_O's_metals": "Ga at 1.86 Å (5 O), Zn at 1.91 Å (4 O), Zn at 2.21 Å (5 O)", "atoms_within_3.5_Å_of_the_moving_O_xyz": "O 0.00 0.00 0.00; Ga -0.63 -1.45 0.97; Zn -1.32 0.01 -1.37; Zn 1.99 -0.71 -0.66; Ga -0.24 2.44 0.95; O 0.43 -1.00 2.42; Ga 1.53 0.53 2.25; O 1.88 0.83 -1.94; O -2.16 -1.71 -0.69; O 1.65 2.22 0.77; O -0.35 1.52 2.52; O -0.09 2.95 -0.87; O 0.15 -3.12 0.72; O 3.02 -0.13 1.08; O 1.36 -2.39 -1.73; O -0.85 -0.93 -3.02; O -2.30 -1.47 1.83; Ga 1.77 2.53 -1.15", "imaginary_wavenumber_cm⁻¹": 112}, "end": {"it_is": "an oxide ion", "its_anions": [{"atom": "O", "its_metals_(and_how_many_O_each_has)": "Ga at 1.81 Å (5 O), Zn at 1.86 Å (4 O), Ga at 1.91 Å (5 O)", "Bader_charge_e": -1.31}]}, "end_over_the_start_eV": {"r²SCAN": 0.78, "HSE06": 0.65, "DD-PBE0": 0.56, "HISS": 0.37, "HSE06, relaxed": 0.66}, "barrier_eV": {"r²SCAN": 0.97, "HSE06": 0.9, "DD-PBE0": 0.86, "HISS": 0.78, "HSE06, relaxed": 0.92}, "barrier's_range_across_methods": {"eV": 0.19, "percent_of_their_mean": 22}, "zero-point_change_eV": 0.04, "other_saddles_that_slow_it": [{"over_r²SCAN's_highest_eV": {"r²SCAN": -0.14, "HSE06": -0.19, "DD-PBE0": -0.23, "HISS": -0.31}, "imaginary_wavenumber_cm⁻¹": 94, "zero-point_change_eV": 0.08, "prefactor_THz": {"100 °C": 0.031, "250 °C": 0.047, "400 °C": 0.055}}], "rates": {"100 °C": {"prefactor_THz": 0.16, "log10_of_the_rate_per_second": {"r²SCAN": -2.0, "HSE06": -1.0, "DD-PBE0": -0.4, "HISS": 0.6, "HSE06, relaxed": -1.2}, "range_in_decades": 2.6}, "250 °C": {"prefactor_THz": 0.2, "log10_of_the_rate_per_second": {"r²SCAN": 1.8, "HSE06": 2.6, "DD-PBE0": 3.0, "HISS": 3.8, "HSE06, relaxed": 2.5}, "range_in_decades": 1.9}, "400 °C": {"prefactor_THz": 0.22, "log10_of_the_rate_per_second": {"r²SCAN": 3.9, "HSE06": 4.5, "DD-PBE0": 4.9, "HISS": 5.5, "HSE06, relaxed": 4.4}, "range_in_decades": 1.6}}, "notes": ["Its rates count the other saddle given too, while the barrier and the prefactor beside them are those of r²SCAN's highest alone. A height over it is from single points at both saddles, as the search left them, with spin tested only at a narrow gap. Relaxed HSE06 takes HSE06's.", "Much of the cell rearranges on the way, so its barrier and prefactor may depend strongly on the cell's size."]}, {"hop": "the spare oxide ion moves on", "the_spare's_place_moves,_whichever_O_takes_it,_by_Å": 2.75, "saddles_on_the_way": 3, "film's_change": {"furthest_move": "O by 2.13 Å", "move_over_0.5_Å": "7 O, 2 Ga and 1 Zn", "bonds_broken": "8 Ga–O", "bonds_made": "6 Ga–O and 2 Zn–O"}, "saddle": {"its_unstable_mode_moves_most": "O", "moving_O's_metals": "Ga at 1.86 Å (5 O), Ga at 1.90 Å (5 O)", "atoms_within_3.5_Å_of_the_moving_O_xyz": "O 0.00 0.00 0.00; Ga -1.34 0.05 -1.28; Ga 0.13 0.65 1.78; Ga 1.42 -1.64 -0.94; Ga 0.62 2.22 -0.67; O 1.42 1.85 0.96; O 0.70 -0.63 -2.34; O -2.12 -1.56 -0.71; O -0.67 1.82 -1.99; O -1.85 0.72 2.16; O 2.55 -1.37 0.53; O 0.44 -0.84 2.80; Ga -1.29 -2.83 0.29; O -2.82 1.21 -0.67; O 0.37 -3.18 -0.42", "imaginary_wavenumber_cm⁻¹": 155}, "end": {"it_is": "an oxide ion", "its_anions": [{"atom": "O", "its_metals_(and_how_many_O_each_has)": "Ga at 1.91 Å (5 O), Ga at 1.93 Å (5 O), Ga at 1.99 Å (5 O)", "Bader_charge_e": -1.33}]}, "end_over_the_start_eV": {"r²SCAN": 1.01, "HSE06": 0.94, "DD-PBE0": 0.93, "HISS": 0.96, "HSE06, relaxed": 0.94}, "barrier_eV": {"r²SCAN": 1.3, "HSE06": 1.27, "DD-PBE0": 1.3, "HISS": 1.38, "HSE06, relaxed": 1.28}, "barrier's_range_across_methods": {"eV": 0.11, "percent_of_their_mean": 8}, "zero-point_change_eV": 0.0, "rates": {"100 °C": {"prefactor_THz": 4.5, "log10_of_the_rate_per_second": {"r²SCAN": -4.8, "HSE06": -4.5, "DD-PBE0": -4.9, "HISS": -6.0, "HSE06, relaxed": -4.6}, "range_in_decades": 1.5}, "250 °C": {"prefactor_THz": 4.4, "log10_of_the_rate_per_second": {"r²SCAN": 0.2, "HSE06": 0.4, "DD-PBE0": 0.1, "HISS": -0.7, "HSE06, relaxed": 0.3}, "range_in_decades": 1.0}, "400 °C": {"prefactor_THz": 4.4, "log10_of_the_rate_per_second": {"r²SCAN": 2.9, "HSE06": 3.1, "DD-PBE0": 2.9, "HISS": 2.3, "HSE06, relaxed": 3.1}, "range_in_decades": 0.8}}}, {"hop": "the spare oxide ion moves on", "the_spare's_place_moves,_whichever_O_takes_it,_by_Å": 4.34, "saddles_on_the_way": 2, "film's_change": {"furthest_move": "O by 2.65 Å", "move_over_0.5_Å": "5 O, 1 Zn and 1 Ga", "bonds_broken": "6 Ga–O and 1 Zn–O", "bonds_made": "4 Ga–O and 1 Zn–O"}, "saddle": {"its_unstable_mode_moves_most": "O", "moving_O's_metals": "Ga at 1.82 Å (4 O), Ga at 1.94 Å (5 O)", "atoms_within_3.5_Å_of_the_moving_O_xyz": "O 0.00 0.00 0.00; Ga 0.88 -1.39 0.77; Ga 1.22 1.40 0.57; Ga -1.28 0.65 1.95; O 0.47 0.70 2.30; O -2.68 -0.12 -1.04; O 1.17 -2.56 -0.69; O 2.73 0.98 -0.52; O 0.45 2.85 -0.57; O -1.95 2.06 0.92; O 2.63 -1.12 1.35; O 0.08 -2.53 1.99; O -2.66 -0.73 1.74; Ga -2.91 -1.48 0.10; Zn -0.49 2.23 -2.34; O -1.64 -2.84 0.02; Zn -1.95 -0.93 -2.65", "imaginary_wavenumber_cm⁻¹": 57}, "end": {"it_is": "an oxide ion", "its_anions": [{"atom": "O", "its_metals_(and_how_many_O_each_has)": "Ga at 1.88 Å (5 O), Ga at 2.07 Å (5 O), Ga at 2.09 Å (5 O), Zn at 2.14 Å (4 O)", "Bader_charge_e": -1.32}]}, "end_over_the_start_eV": {"r²SCAN": 1.25, "HSE06": 1.22, "DD-PBE0": 1.24, "HISS": 1.3, "HSE06, relaxed": 1.23}, "barrier_eV": {"r²SCAN": 1.62, "HSE06": 1.57, "DD-PBE0": 1.58, "HISS": 1.63, "HSE06, relaxed": 1.58}, "barrier's_range_across_methods": {"eV": 0.06, "percent_of_their_mean": 4}, "zero-point_change_eV": 0.01, "rates": {"100 °C": {"prefactor_THz": 0.81, "log10_of_the_rate_per_second": {"r²SCAN": -10.0, "HSE06": -9.3, "DD-PBE0": -9.5, "HISS": -10.2, "HSE06, relaxed": -9.4}, "range_in_decades": 0.9}, "250 °C": {"prefactor_THz": 0.85, "log10_of_the_rate_per_second": {"r²SCAN": -3.7, "HSE06": -3.2, "DD-PBE0": -3.3, "HISS": -3.8, "HSE06, relaxed": -3.3}, "range_in_decades": 0.6}, "400 °C": {"prefactor_THz": 0.87, "log10_of_the_rate_per_second": {"r²SCAN": -0.2, "HSE06": 0.2, "DD-PBE0": 0.1, "HISS": -0.3, "HSE06, relaxed": 0.1}, "range_in_decades": 0.5}}}], "barriers_of_the_other_hops_that_were_found,_in_r²SCAN_at_the_lower_cutoff_eV": [1.68, 2.0, 2.3]}, {"charge": "0", "start": {"it_is": "a peroxide ion", "bonds": ["O–O at 1.487 Å"], "its_anions": [{"atom": "O", "its_metals_(and_how_many_O_each_has)": "Ga at 1.87 Å (5 O)", "Bader_charge_e": -0.68}, {"atom": "O", "its_metals_(and_how_many_O_each_has)": "Ga at 1.87 Å (4 O), Ga at 2.11 Å (5 O)", "Bader_charge_e": -0.75}]}, "other_charges'_lowest_forms,_with_electrons_at_the_conduction_edge": {"−1": {"away_Å": 5.0, "over_this_start,_with_that_move_but_no_barrier_eV": {"r²SCAN": -1.61, "HSE06": -1.53, "DD-PBE0": -2.0, "HISS": -1.7, "HSE06, relaxed": -1.55}}, "−2": {"away_Å": 4.9, "over_this_start,_with_that_move_but_no_barrier_eV": {"r²SCAN": -3.47, "HSE06": -3.8, "DD-PBE0": -4.82, "HISS": -4.43, "HSE06, relaxed": -3.84}}}, "search": "36 relaxations at neighbouring places, 21 NEBs and 25 saddles, some of which may be the same", "hops": [{"hop": "the O–O bond passes to another pair of O", "saddles_on_the_way": 1, "film's_change": {"furthest_move": "O by 1.81 Å", "move_over_0.5_Å": "1 O", "bonds_made": "2 Ga–O"}, "saddle": {"its_unstable_mode_moves_most": "O", "bonds": ["O–O at 1.983 Å", "O–O at 1.905 Å"], "its_anions": [{"atom": "O", "its_metals_(and_how_many_O_each_has)": "Ga at 1.87 Å (5 O), Ga at 1.93 Å (5 O), Ga at 2.16 Å (5 O)", "Bader_charge_e": -1.1}, {"atom": "O", "its_metals_(and_how_many_O_each_has)": "Ga at 1.94 Å (6 O), Ga at 2.35 Å (5 O)", "Bader_charge_e": -0.68}, {"atom": "O", "its_metals_(and_how_many_O_each_has)": "Ga at 1.86 Å (4 O), Ga at 2.04 Å (6 O), Ga at 2.19 Å (5 O)", "Bader_charge_e": -1.04}], "moving_O's_metals": "Ga at 1.94 Å (6 O), Ga at 2.35 Å (5 O)", "atoms_within_3.5_Å_of_the_moving_O_xyz": "O 0.00 0.00 0.00; O 0.42 0.68 1.73; Ga 1.70 -0.56 0.74; O -0.03 -0.91 -1.76; Ga -1.56 0.16 -1.74; Ga -1.28 0.25 2.34; O 2.54 0.54 -0.68; Ga 1.72 -0.22 -2.17; O -2.05 -1.17 1.48; O -1.73 1.94 -1.12; O 0.99 -2.06 1.67; O 2.08 -1.92 -0.72; Ga -0.74 -2.50 1.43; Ga -1.41 2.73 0.48; Ga 0.60 -2.93 -1.29; O -2.20 1.75 1.88; O -0.91 -3.28 -0.22; O 0.21 3.32 0.95", "imaginary_wavenumber_cm⁻¹": 320}, "end": {"it_is": "a peroxide ion", "bonds": ["O–O at 1.519 Å"], "its_anions": [{"atom": "O", "its_metals_(and_how_many_O_each_has)": "Ga at 1.98 Å (5 O), Ga at 2.10 Å (5 O), Ga at 2.15 Å (5 O)", "Bader_charge_e": -0.76}, {"atom": "O", "its_metals_(and_how_many_O_each_has)": "Ga at 1.91 Å (5 O), Ga at 2.29 Å (6 O)", "Bader_charge_e": -0.71}]}, "end_over_the_start_eV": {"r²SCAN": 0.06, "HSE06": 0.14, "DD-PBE0": 0.19, "HISS": 0.29, "HSE06, relaxed": 0.14}, "barrier_eV": {"r²SCAN": 0.85, "HSE06": 1.25, "DD-PBE0": 1.39, "HISS": 1.64, "HSE06, relaxed": 1.24}, "barrier's_range_across_methods": {"eV": 0.78, "percent_of_their_mean": 61}, "zero-point_change_eV": -0.07, "rates": {"100 °C": {"prefactor_THz": 89.0, "log10_of_the_rate_per_second": {"r²SCAN": 2.4, "HSE06": -2.9, "DD-PBE0": -4.8, "HISS": -8.1, "HSE06, relaxed": -2.8}, "range_in_decades": 10.6}, "250 °C": {"prefactor_THz": 62.0, "log10_of_the_rate_per_second": {"r²SCAN": 5.6, "HSE06": 1.8, "DD-PBE0": 0.4, "HISS": -2.0, "HSE06, relaxed": 1.9}, "range_in_decades": 7.5}, "400 °C": {"prefactor_THz": 53.0, "log10_of_the_rate_per_second": {"r²SCAN": 7.3, "HSE06": 4.4, "DD-PBE0": 3.3, "HISS": 1.5, "HSE06, relaxed": 4.5}, "range_in_decades": 5.8}}}], "barriers_of_the_other_hops_that_were_found,_in_r²SCAN_at_the_lower_cutoff_eV": [1.25, 1.29, 1.33, 1.78, 1.78, 1.88], "notes": ["r²SCAN's search also met a minimum 0.11 eV under the start, with the defect 5.4 Å away and 8 of the atoms moved by over 0.5 Å.", "In r²SCAN, HSE06, DD-PBE0, HISS and relaxed HSE06, another charge's lowest form lies under the top of every hop that was found, so it may sooner change its charge in a film that has free electrons. Doing so in place may take more."]}], "note_on_the_runs": "A run of rough relaxations has up to four, with the time of all and the steps of the longest.", "run_times": ["rough r²SCAN relaxations of a search, in our DFT code, 28 runs (175 atoms): 344 to 1,665 s each on 4 vCPUs (AMD EPYC, AMD EPYC 9755, Intel Xeon).", "rough r²SCAN bands, with their saddles and descents, in our DFT code, 100 runs (175 atoms): 160 to 5,025 s each on 4 vCPUs (AMD EPYC, AMD EPYC 9755, Intel Xeon).", "r²SCAN saddle search and single point, in our DFT code, 5 runs (175 atoms): 279 to 911 s each on 8 vCPUs (AMD EPYC, Intel Xeon).", "single points in HSE06, DD-PBE0, HISS, with the search for lower states, in our DFT code, 10 runs (175 atoms): 37 to 57 s each on one H100.", "HSE06 saddle search and single point, in our DFT code, 5 runs (175 atoms): 23 to 30 s each on one H100.", "r²SCAN relaxation and single point, in our DFT code, 5 runs (175 atoms): 200 to 582 s each on 8 vCPUs (AMD EPYC 9755, Intel Xeon).", "HSE06 relaxation and single point, in our DFT code, 5 runs (175 atoms): 21 to 27 s each on one H100.", "the whole cell's rough r²SCAN force constants, by finite differences, in our DFT code, 11 runs (175 atoms): 167 to 191 s each on one H100.", "single points in r²SCAN, HSE06, DD-PBE0, HISS, with the search for lower states, in our DFT code, 5 runs (175 atoms): 38 to 71 s each on one H100."]}